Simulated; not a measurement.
{"formula": "FrTiTe2", "space_group": "C2/c", "property": "relaxed structure and formation energy", "method": {"name": "r²SCAN+rVV10", "program": "dft", "known_error": "On compounds with a large volume per atom in our tests, it missed measured formation enthalpies by 0.06 eV per atom and volumes by 1.7% on average."}, "notes": ["A learned potential took the relaxation's first steps, and DFT finished it. No distortion of lower symmetry was looked for, except any that an order of spins or orbitals brings, so the crystal may be unstable against one.", "The values with spin–orbit coupling rest on a further run, with no atom moved and the spins started along c. All the others leave it out.", "The hull is built from a list of measured and predicted phases of these elements, in the same method. Most of those were relaxed by a learned potential and then loosely by DFT, which in a few left the potential's cell as it was.", "Our list of phases has no other structure of this formula, so none was compared.", "Nearly all the compounds of Fr from which the hull is built are copies of like elements' compounds, so a missing competing phase is likelier than usual.", "Francium has no stable isotope, so this crystal is radioactive.", "Without a U, the gap in r²SCAN+rVV10 of a compound with moments on an open d shell can be several times too narrow.", "r²SCAN+rVV10 can choose the wrong magnetic order, or give one to a crystal that really has none."], "caution": "Some of these results are doubtful; see the notes after them.", "values": {"formation_energy_eV_per_atom": -1.06, "energy_above_hull_meV_per_atom": 0, "band_gap_eV": 0.88, "gap_is_direct": false, "least_direct_gap_eV": 0.96, "density_g_per_cm3": 5.2, "volume_Å3_per_atom": 41.97, "magnetic_order": "ferromagnetic", "kind_of_order_is_decided_in_this_method": false, "net_moment_μB_per_formula_unit": 1.0, "formation_energy_with_spin_orbit_eV_per_atom": -1.056, "band_gap_with_spin_orbit_eV": 0.88, "dimensions_of_bonding": 3, "is_polar": false, "nearest_neighbours_Å": {"Ti–Te": 2.67, "Fr–Te": 3.98}, "neighbours": {"Fr": "8 Te at 3.98 to 4.16 Å", "Ti": "4 Te at 2.67 Å and 2 Ti at 3.24 Å [TiTe₄ tetrahedron, angles 105 to 113°]", "Te": "2 Ti at 2.67 Å (75° apart) and 4 Fr at 3.98 to 4.16 Å"}, "lowest_mixture_of_other_formulas": [{"formula": "Fr2TiTe3", "space_group": "Cmcm", "share_of_atoms": 0.632, "formation_energy_eV_per_atom": -1.109, "structure_is_by_analogy": true}, {"formula": "FrTi5Te8", "space_group": "C2/m", "share_of_atoms": 0.184, "formation_energy_eV_per_atom": -0.947, "structure_is_by_analogy": true}, {"formula": "FrTi3Te3", "space_group": "P6_3/m", "share_of_atoms": 0.184, "formation_energy_eV_per_atom": -0.915, "structure_is_by_analogy": true}], "energy_above_that_mixture_meV_per_atom": -17}, "structure": {"cell": {"a": 8.22, "b": 13.695, "c": 6.486, "beta": 113.11}, "sites": [["Fr", "4e", 0, 0.145, 0.25], ["Ti", "4e", 0, 0.5018, 0.25], ["Te", "8f", 0.199, 0.3908, 0.1023]], "relaxed_in": "r²SCAN+rVV10", "before_relaxation": {"source": "a guess, made by putting other elements into another crystal's structure, with its cell estimated from like compounds, by learned potentials and a fit to DFT's volumes", "space_group": "C2/c", "cell": {"a": 8.319, "b": 13.789, "c": 6.498, "beta": 113.04}, "sites": [["Fr", "4e", 0, 0.1424, 0.25], ["Ti", "4e", 0, 0.502, 0.25], ["Te", "8f", 0.2016, 0.3913, 0.1048]]}}, "notes_on_the_results": {"notes": ["Another state ties with parallel spins, which are shown by convention.", "Through its 4 Te, Ti shares edges with 2 Ti. That count leaves out Fr.", "The formation energy is relative to bcc Fr (a calculated form, as the solid has never been made), ω-Ti (lower in r²SCAN+rVV10 than its usual form) and trigonal Te.", "The relaxed crystal is itself among the listed phases, one built by analogy with a form of CsTiTe₂.", "The magnetic order is undecided, since the lowest states are too close to rank with confidence.", "The band gap is indirect, from a point near k = (0.17, 1, −0.38) to a point near k = (0.49, 0, −0.01). Both edges of the gap belong to the majority spin. The least direct gap within one spin lies at Γ. Here k is in the reciprocal axes of the conventional cell."]}, "run_times": {"relaxation_and_ground_state": ["The learned potential PET-MAD, first guess at the structure, which DFT may not use (8 atoms): 9 s on 4 vCPUs (AMD EPYC).", "r²SCAN+rVV10 single point, 4 runs (8 atoms): from 34 s (60 k-points, light settings) to 2.9 min (60 k-points, spin-polarised, light settings) on 4 vCPUs, summing to 5.3 min.", "r²SCAN+rVV10 single point, 13 runs (spin-polarised): from 14 s (8 atoms, 80 k-points, light settings) to 86 s (16 atoms, 40 k-points, light settings) on 16 vCPUs, summing to 9.0 min.", "r²SCAN+rVV10 relaxation, 4 runs (spin-polarised): from 49 s (8 atoms, 120 k-points, 2 steps) to 5.3 min (8 atoms, 48 k-points, 11 steps) on 16 vCPUs, summing to 11 min.", "r²SCAN+rVV10 single point with band energies, 3 runs (8 atoms, spin-polarised): from 30 s (36 k-points, bands at 16 k-points) to 60 s (160 k-points, bands at 63 k-points) on 16 vCPUs, summing to 2.1 min.", "r²SCAN+rVV10+SOC single point with band energies (8 atoms, 36 k-points, bands at 16 k-points): 2.4 min on 16 vCPUs (Intel Xeon).", "Together these used 7.0 vCPU-hours."]}}